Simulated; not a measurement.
{"property": "segregation of a dopant, solute or vacancy to a planar fault", "host": "Ru", "host_structure": "fcc", "fault": "intrinsic stacking fault on (1 1 1)", "guest": "interstitial N", "series": ["Interstitials at the intrinsic stacking fault on (1 1 1) in fcc Ru"], "definition": "A segregation energy is that of the cell with the guest at a site, less that with it at the reference, 10.9 Å from the fault's middle. A negative one means that the fault binds the guest.", "method": "r²SCAN in VASP 6.6.1, with plane waves and PAW, in a fixed periodic cell of 132 sites, in which the faults lie 24 Å apart and the guest 9.3 Å from its images. The learned potential PET-MAD, which knows no charge, relaxed 12 starts, in the empty spheres near the fault and far from it. r²SCAN relaxed every atom from 4 starts, among them the potential's lowest forms, with no shake to break a start's symmetry. It took the PAW files Ru and N, and our own optimiser moved the atoms. Any Bader charges are critic2's, on VASP's grid, and any moments are within the PAW spheres. The plane waves had a cutoff of 500 eV, with Gaussian smearing of 0.2 eV, and energies are taken to zero width. It was relaxed on 4×4×1 k-points, and its energy is on 7×7×2. Each final structure was run with and without spin, on the coarser mesh, and the lower state kept. PBEsol and RPBE repeated the main sites as single points on r²SCAN's structures, at 500 and 500 eV. The structures were scaled by 0.993 for PBEsol and 1.009 for RPBE, which brings the pure host to that functional's own volume. There is no spin–orbit coupling, and no vibration or temperature. Neighbours are listed out to 3.27 Å, or to 1.22 times the nearest one's distance if that is more. The clean fault's and the perfect crystal's values are from smaller cells, with their own meshes and cutoffs.", "known_errors": "These segregation energies haven't been checked against measurements. Wider or longer cells, or denser k-meshes, moved the energies of ten substitutional solutes in nonmagnetic elemental metals by 0.005 eV (5%) on average, and at most by 0.02. Larger cells weren't tried in compounds. A search with three times the starts and no symmetry changed one of 13 cases drawn at random, none of them an interstitial, by over 0.01 eV. That was Ni in TiN, by 0.06, which can leave its site in several directions. A metal's expansion is an estimate, corrected by the finer mesh's stress and a guessed stiffness, and can differ by 0.05 Å from its relaxed structure's. Any checks and tests that are quoted were made in another program, our DFT code, on like cells. On six nonmagnetic solutes in metals, the two programs' segregation energies differed on average by 0.005 eV (6%) in r²SCAN, and 0.006 (9%) in PBEsol and RPBE.", "segregation_energy_on_the_lowest_site_found_in_the_fault's_own_layers_eV": {"r2SCAN": 1.05, "PBEsol": 1.029, "RPBE": 0.952}, "agreement": "The methods agree on the sign. They span 0.098, or 10% of their mean size.", "lowest_site_near_the_fault": {"height_ang": -4.35, "segregation_energy_eV": {"r2SCAN": 0.112, "PBEsol": 0.101, "RPBE": 0.098}}, "sites": [{"height_ang": 0.0, "segregation_energy_eV": {"r2SCAN": 2.092}, "r2SCAN": {"neighbours_ang": "6 Ru at 1.993", "bader_charge_e": -1.0, "segregation_on_the_coarser_mesh_eV": 2.097}}, {"height_ang": -2.31, "segregation_energy_eV": {"r2SCAN": 1.05, "PBEsol": 1.029, "RPBE": 0.952}, "r2SCAN": {"neighbours_ang": "3 Ru at 1.955, 3 Ru at 2.079, 1 Ru at 3.184", "bader_charge_e": -1.0, "segregation_on_the_coarser_mesh_eV": 1.127}}, {"height_ang": -4.35, "segregation_energy_eV": {"r2SCAN": 0.112, "PBEsol": 0.101, "RPBE": 0.098}, "r2SCAN": {"neighbours_ang": "3 Ru at 2.011, 3 Ru at 2.034", "bader_charge_e": -1.0, "segregation_on_the_coarser_mesh_eV": 0.15}}, {"height_ang": -10.88, "role": "the reference", "stands_at_eV": 0.0, "r2SCAN": {"neighbours_ang": "6 Ru at 2.022", "bader_charge_e": -1.0}}], "relaxation_volume_at_the_reference_from_the_cell's_pressure_r2SCAN_ang3": 7.4, "clean_fault_r2SCAN": {"energy_mJ_per_m2": -605, "expansion_along_the_normal_ang": -0.1, "volume_for_each_site_ang3": 13.51}, "perfect_crystal_r2SCAN": {"space_group": "Fm-3m (225)", "unstrained_cell_to_which_the_indices_refer": {"a_ang": 3.786, "b_ang": 3.786, "c_ang": 3.786, "alpha": 90.0, "beta": 90.0, "gamma": 90.0}, "bulk_modulus_at_fixed_shape_and_sites_GPa": 333}, "structures_r2SCAN": {"about": "The atoms are those nearest the guest, in Å from it, with z along the fault's normal.", "cell_ang": [[8.031, -4.637, 0.0], [0.0, 9.273, 0.0], [0.0, 0.0, 23.945]], "at_a_height_of_-2.31_ang": ["N 0.000 0.000 0.000", "Ru 0.000 1.671 -1.016", "Ru -1.447 -0.835 -1.016", "Ru 1.447 -0.835 -1.016", "Ru -1.395 0.806 1.314", "Ru 1.395 0.806 1.314", "Ru 0.000 -1.611 1.314", "Ru 0.000 0.000 -3.184", "Ru 2.721 1.571 -0.933", "Ru 0.000 -3.142 -0.933", "Ru -2.721 1.571 -0.933", "Ru 0.000 3.112 1.283", "Ru -2.695 -1.556 1.283", "Ru 2.695 -1.556 1.283", "Ru 0.000 1.556 3.402", "Ru -1.347 -0.778 3.402", "Ru 1.347 -0.778 3.402", "Ru -2.678 0.019 -3.117", "Ru -1.355 2.310 -3.117", "Ru 1.355 2.310 -3.117", "Ru 2.678 0.019 -3.117", "Ru -1.323 -2.329 -3.117", "Ru 1.323 -2.329 -3.117", "Ru 1.334 3.864 -0.892", "Ru -4.014 -0.776 -0.892", "Ru -2.679 -3.088 -0.892", "Ru 2.679 -3.088 -0.892", "Ru 4.014 -0.776 -0.892", "Ru -1.334 3.864 -0.892", "Ru 2.672 3.082 1.270"], "at_the_reference": ["N 0.000 0.000 0.000", "Ru 1.428 0.824 1.168", "Ru 0.000 -1.649 1.168", "Ru -1.428 0.824 1.168", "Ru -1.426 -0.823 -1.174", "Ru 0.000 1.647 -1.174", "Ru 1.426 -0.823 -1.174", "Ru -2.714 -1.567 1.114", "Ru 2.714 -1.567 1.114", "Ru 0.000 3.134 1.114", "Ru 2.714 1.567 -1.118", "Ru 0.000 -3.134 -1.118", "Ru -2.714 1.567 -1.118", "Ru 0.000 0.000 -3.339", "Ru 0.000 0.000 3.344", "Ru 2.672 3.078 1.083", "Ru 4.001 0.775 1.083", "Ru -1.330 -3.853 1.083", "Ru 1.330 -3.853 1.083", "Ru -4.001 0.775 1.083", "Ru -2.672 3.078 1.083", "Ru 4.004 -0.773 -1.086", "Ru -2.672 -3.081 -1.086", "Ru -1.332 3.854 -1.086", "Ru 1.332 3.854 -1.086", "Ru 2.672 -3.081 -1.086", "Ru -4.004 -0.773 -1.086", "Ru 1.351 2.310 -3.283", "Ru 2.676 0.015 -3.283", "Ru -1.325 -2.325 -3.283"]}, "run_times": ["r²SCAN relaxation of the perfect crystal, in VASP (1 atoms): 294 s on 16 vCPUs (AMD EPYC).", "r²SCAN relaxation of a fault, with single points of it and of the perfect crystal, in VASP (11 atoms): 1,839 s on 32 vCPUs (AMD EPYC).", "a search of a guest's sites and forms on the learned potential PET-MAD (132 atoms): 39 s on 16 vCPUs (Intel Xeon).", "r²SCAN runs of the wide cell without a guest, in VASP, 2 runs (132 atoms): 7,037 to 8,462 s each on 32 vCPUs (AMD EPYC).", "r²SCAN relaxation and single point of a guest at one site, in VASP, 4 runs (133 atoms): 8,789 to 12,184 s each on 32 vCPUs (AMD EPYC, Intel Xeon).", "PBEsol search for the perfect crystal's volume, in VASP (1 atoms): 49 s on 16 vCPUs (AMD EPYC).", "PBEsol single points on r²SCAN's structures, in VASP, 3 runs (133 atoms): 5,432 to 6,452 s each on 32 vCPUs (AMD EPYC).", "RPBE search for the perfect crystal's volume, in VASP (1 atoms): 65 s on 16 vCPUs (AMD EPYC).", "RPBE single points on r²SCAN's structures, in VASP, 3 runs (133 atoms): 7,155 to 7,677 s each on 32 vCPUs (AMD EPYC)."]}